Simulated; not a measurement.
{"material": "P6₃/mmc Zr₃Al₃C₅(0001) on Fm-3m MgO(100)", "family": "metals on semiconductors and insulators", "design": {"substrate": "MgO", "film": "Zr3Al3C5", "fit": 1}, "method": "One abrupt interface between two stoichiometric slabs in vacuum, at 0 K, with the film strained to the substrate. Indices are on the axes of each space group's standard setting. Each crystal was relaxed beforehand in r²SCAN+rVV10 in VASP. The learned potential PET-MAD ranked its faces and endings, and with D3 chose the arrangement, and but for magnetic metals and some other magnets set the film's thinning and inner displacements and each slab's far face, which DFT holds as they are. r²SCAN+rVV10 in our DFT code (PAW, 480 eV, dipole correction) relaxed up to 6 Å on each side of the interface, and the same atoms of each slab alone, for up to three pairs of endings. The values are those of the pair with the highest work of separation less the cost of its two cuts, which is the potential's less what the bare slabs gain in DFT. Band edges are those of the unstrained bulk crystals in HSE06, plus any spin–orbit shift from r²SCAN in VASP, lined up by the atoms' potentials in each slab's middle, and followed to the interface along any field there.", "check_against_measurements": {"summary": "The barriers were compared with published measurements on 249 pairs, whatever face was measured and with a pair's two barriers related by its measured gap, and were 0.45 eV off for electrons and 0.53 for holes (root mean square), with the largest misses on wide gaps. Their differences between two substrates under one metal beat predicting none, though for electrons only narrowly without the gaps of over 5 eV, but those between two metals on one substrate didn't: they were 0.44 eV off against 0.38, though 70% of those measured at 0.2 eV or more had the right sign. The works were compared with those of 62 pairs, mostly from liquid drops on ceramics or glass and then raised by 28% (the median by which the solid metals' calculated surface energies exceed their liquids' measured surface tensions), and were 0.76 J/m² too high on average, most of all on nitrides, SiC and diamond, and their differences were worse than predicting none (1.04 against 0.54 J/m²). The dipole is unchecked. Where two metals' barriers were calculated to differ by 0.65 eV or more, the measured difference was typically a third of that, so a ranking of metals is the calculation's, and may not hold in real contacts. The 25 electron barriers that were calculated at 0.6 eV or less, with 1.5 eV or more for holes, were 0.5 eV too low on average. About a fifth of the library was added after this comparison: most of its magnets, ordered alloys and semimetals, every crystal of over 24 atoms, and those with Pr, Nd or a noble gas. Eleven electron barriers with those metals, seven of them Cr's, were then 0.77 eV off, or 0.43 without Cr on BN, which was 2.2 eV too low. Three more were stopped unfinished.", "properties": {"electron barrier": {"bar": "missed, with an error in a change of substrate of 0.63 eV, against a bar of 0.40 and 1.31 for predicting no change", "least_change_taken_as_resolved": "0.65 eV"}, "hole barrier": {"bar": "missed, with an error in a change of substrate of 0.80 eV, against a bar of 0.40 and 1.71 for predicting no change", "least_change_taken_as_resolved": "0.8 eV"}}, "failed": {"a barrier's change between two metals on one substrate": "an error of 0.44 eV, against a bar of 0.40 and 0.38 for predicting no change", "work of separation": "an error in a change of 1.04 J/m², against a bar of 0.45 and 0.54 for predicting no change"}}, "known_limit": "Against measurements of liquid metals on crystals with a gap, this method's works of separation did worse than predicting no change. They are those of ideal, clean faces, and can be many times the measured ones, above all on diamond, SiC and nitrides. Our DFT code often warns that a k-mesh, which is shifted off Γ, lacks the crystal's symmetry. For 107 bulk crystals with that warning, the HSE06 gaps were within 0.1 eV of VASP's. Its effect on the slabs is untested.", "warnings": ["Nothing tests how far the two crystals would react in time, or whether this interface could be grown. Other faces, endings or oxygen contents can give very different values."], "caution": "Some of these results are doubtful; see the notes after them.", "substrate": {"formula": "MgO", "space_group": "Fm-3m", "lattice_lengths_A": [4.185, 4.185, 4.185], "face": "(100)", "cells_in_the_ending": 1, "outer_planes_before_relaxing": "MgO, MgO at 2.1 Å", "on_the_relaxed_bare_face": "each element's outermost atom lies at a depth of 0.0 Å for O and 0.0 Å for Mg", "hse06_gap_eV": 6.69, "r2scan_rvv10_gap_without_spin_orbit_coupling_eV": 5.78, "spin_orbit_coupling_included": false, "bare_ionisation_energy_eV": 6.3, "bare_electron_affinity_eV": -0.39}, "film": {"formula": "Zr3Al3C5", "space_group": "P6_3/mmc", "lattice_lengths_A": [3.344, 3.344, 27.586], "face": "(0001)", "cells_in_the_ending": 1, "outer_planes_before_relaxing": "AlC, Al at 2.0 Å, C at 2.7 Å", "on_the_relaxed_bare_face": "each element's outermost atom lies at a depth of 0.0 Å for Al, 0.2 Å for C and 4.4 Å for Zr", "note": "The lattice lengths are the unstrained crystal's, and the bare levels the strained film's.", "bare_work_function_eV": 4.63}, "fit": "7 cells of Zr₃Al₃C₅(0001) on 8 of MgO(100), with [1-100] along [011], in 70.0 Å² and 221 atoms; the film is strained by +2.2% and +1.1% in the plane and −0.8% along its normal", "values": {"electron_barrier_eV": 3.71, "hole_barrier_eV": 2.99, "work_of_separation_J_per_m2": 1.15, "shortest_distance_across_A": 1.99, "interface_dipole_eV": 1.32}, "standard_errors": {}, "definitions": {"electron_barrier_eV": "The substrate's conduction edge less the Fermi level.", "hole_barrier_eV": "The Fermi level less the substrate's valence edge.", "work_of_separation_J_per_m2": "The energy to part the interface into two relaxed slabs, with the film still strained.", "shortest_distance_across_A": "The shortest distance between an atom of the substrate and one of the film.", "interface_dipole_eV": "How far joining raises the film's levels against the substrate's, from where a common vacuum level puts them."}, "search": ["the learned potential PET-MAD, with D3's dispersion, relaxed 32 placings of 2 pairs of endings, and has a work of separation of 1.36 J/m² for this one", "MgO ends, before relaxing and in one cell of its face, in MgO, MgO at 2.1 Å", "Zr₃Al₃C₅ ends, before relaxing and in one cell of its face, in AlC, Al at 2.0 Å, C at 2.7 Å"], "other_endings": ["in the same DFT with Zr₃Al₃C₅ ending in Al, C at 0.7 Å, Zr at 2.3 Å, which ranks 0.06 J/m² behind: electron barrier 0.90 eV, hole barrier 5.80 eV, dipole +2.27 eV and work of separation 1.11 J/m², with a bare work function of 2.78 eV for Zr₃Al₃C₅ and Al–O nearest across (its joined cell's furthest atom, of C, moved 0.23 Å; less sure, for a field in a slab)"], "bonding": "shortest distance across 1.99 Å (Al–O, the film's atom first); contacts within 1.17 times their covalent radii and 0.7 Å of both atoms' shortest: Al–O 5.7 per nm² at 1.99–2.08 Å, C–Mg 4.3 per nm² at 2.47–2.50 Å, Al–Mg 11.4 per nm² at 2.76–3.02 Å", "structure": {"cell_A": [[-5.918, 0.0, 0.0], [-2.959, -11.836, 0.0], [0.0, 0.0, 44.8]], "symbols": "Mg O Mg O Mg O Mg O Mg O Mg O Mg O Mg O Mg O Mg O Mg O Mg O Mg O Mg O Mg O Mg O Mg O Mg O Mg O Mg O Mg O Mg O Mg O Mg O Mg O Mg O Mg O Mg O Mg O Mg O Mg O Mg O Mg O Mg O Mg O Mg O Mg O Mg O Mg O Mg O Mg O Mg O Mg O Mg O Mg O Mg O Mg O Mg O Mg O Mg O Mg O Mg O Mg O Mg O Mg O Mg O Mg O Mg O Mg O Mg O Mg O Mg O Mg O Mg O Mg O Mg O Mg O Mg O Mg O Mg O Mg O Mg O Al C Zr C Zr C Zr C Al Al C Al C Zr C Zr C Zr C Al Al C Al C Zr C Zr C Zr C Al Al C Al C Zr C Zr C Zr C Al Al C Al C Zr C Zr C Zr C Al Al C Al C Zr C Zr C Zr C Al Al C Al C Zr C Zr C Zr C Al Al C", "substrate_atoms": 144, "positions_from_the_learned_potential_A": [[-5.92, -8.88, 6.95], [-4.44, -7.4, 6.94], [-4.44, -7.4, 9.04], [-5.92, -8.88, 9.06], [-2.96, -5.92, 11.14], [-4.44, -7.4, 11.15], [-4.44, -7.4, 13.24], [-5.92, -5.92, 13.24], [-5.92, -8.88, 15.33], [-4.44, -7.4, 15.33], [-4.44, -7.4, 17.42], [-2.96, -8.88, 17.42], [-5.92, -8.87, 19.53], [-4.44, -7.4, 19.5], [-4.42, -7.4, 21.61], [-5.95, -8.87, 21.6], [-5.86, -8.84, 23.75], [-4.41, -7.39, 23.58], [-5.92, -5.92, 6.95], [-4.44, -4.44, 6.94], [-4.44, -4.44, 9.04], [-5.92, -5.92, 9.06], [-2.96, -2.96, 11.14], [-4.44, -4.44, 11.15], [-4.44, -4.44, 13.24], [-5.92, -2.96, 13.24], [-5.92, -5.92, 15.33], [-4.44, -4.44, 15.33], [-4.44, -4.44, 17.42], [-2.96, -5.92, 17.42], [-5.93, -5.92, 19.54], [-4.44, -4.44, 19.5], [-4.42, -4.44, 21.61], [-5.95, -5.92, 21.61], [-5.86, -5.92, 23.74], [-4.41, -4.45, 23.58], [-5.92, -2.96, 6.95], [-4.44, -1.48, 6.94], [-4.44, -1.48, 9.04], [-5.92, -2.96, 9.06], [-2.96, -0.0, 11.14], [-4.44, -1.48, 11.15], [-4.44, -1.48, 13.24], [-5.92, -0.0, 13.24], [-5.92, -2.96, 15.33], [-4.44, -1.48, 15.33], [-4.44, -1.48, 17.42], [-2.96, -2.96, 17.42], [-5.92, -2.96, 19.53], [-4.44, -1.49, 19.49], [-4.43, -1.49, 21.6], [-5.94, -2.97, 21.6], [-5.86, -2.99, 23.75], [-4.43, -1.51, 23.59], [-2.96, -8.88, 6.95], [-7.4, -7.4, 6.94], [-7.4, -7.4, 9.04], [-2.96, -8.88, 9.06], [-5.92, -5.92, 11.14], [-7.4, -7.4, 11.15], [-7.4, -7.4, 13.24], [-2.96, -5.92, 13.24], [-2.96, -8.88, 15.33], [-7.4, -7.4, 15.33], [-7.4, -7.4, 17.42], [-5.92, -8.88, 17.42], [-2.95, -8.88, 19.53], [-7.39, -7.4, 19.49], [-7.41, -7.4, 21.64], [-2.93, -8.88, 21.59], [-3.0, -8.93, 23.81], [-7.4, -7.43, 23.83], [-2.96, -5.92, 6.95], [-1.48, -4.44, 6.94], [-1.48, -4.44, 9.04], [-2.96, -5.92, 9.06], [-5.92, -2.96, 11.14], [-1.48, -4.44, 11.15], [-1.48, -4.44, 13.24], [-2.96, -2.96, 13.24], [-2.96, -5.92, 15.33], [-1.48, -4.44, 15.33], [-1.48, -4.44, 17.42], [-5.92, -5.92, 17.42], [-2.95, -5.92, 19.53], [-1.48, -4.44, 19.49], [-1.49, -4.43, 21.64], [-2.92, -5.92, 21.59], [-3.01, -5.92, 23.83], [-1.49, -4.4, 23.83], [-2.96, -2.96, 6.95], [-1.48, -1.48, 6.94], [-1.48, -1.48, 9.04], [-2.96, -2.96, 9.06], [-0.0, -0.0, 11.14], [-1.48, -1.48, 11.15], [-1.48, -1.48, 13.24], [-2.96, -0.0, 13.24], [-2.96, -2.96, 15.33], [-1.48, -1.48, 15.33], [-1.48, -1.48, 17.42], [-5.92, -2.96, 17.42], [-2.95, -2.96, 19.53], [-1.48, -1.47, 19.49], [-1.49, -1.47, 21.63], [-2.93, -2.95, 21.58], [-3.0, -2.9, 23.81], [-1.5, -1.41, 23.76], [-2.96, -0.0, 6.95], [-4.44, -10.36, 6.94], [-4.44, -10.36, 9.04], [-2.96, -0.0, 9.06], [-2.96, -8.88, 11.14], [-4.44, -10.36, 11.15], [-4.44, -10.36, 13.24], [-5.92, -8.88, 13.24], [-2.96, -0.0, 15.33], [-4.44, -10.36, 15.33], [-4.44, -10.36, 17.42], [-0.0, -0.0, 17.42], [-5.92, -11.83, 19.53], [-4.44, -10.35, 19.49], [-4.43, -10.34, 21.61], [-5.92, -11.83, 21.58], [-5.91, -11.78, 23.72], [-4.43, -10.33, 23.59], [-0.0, -0.0, 6.95], [-7.4, -10.36, 6.94], [-7.4, -10.36, 9.04], [-0.0, -0.0, 9.06], [-5.92, -8.88, 11.14], [-7.4, -10.36, 11.15], [-7.4, -10.36, 13.24], [-2.96, -8.88, 13.24], [0.0, 0.0, 15.33], [-7.4, -10.36, 15.33], [-7.4, -10.36, 17.42], [-2.96, -0.0, 17.42], [-5.92, -0.0, 19.53], [-7.4, -10.36, 19.49], [-7.4, -10.36, 21.63], [-5.92, -0.01, 21.58], [-5.91, -0.07, 23.73], [-7.42, -10.43, 23.78], [-6.62, -9.28, 37.86], [-4.65, -9.28, 37.45], [-5.63, -10.98, 35.67], [-6.62, -9.29, 34.48], [-4.64, -9.29, 33.09], [-5.63, -10.98, 31.72], [-6.62, -9.3, 30.44], [-4.64, -9.31, 28.93], [-5.66, -11.07, 28.15], [-4.61, -9.35, 26.28], [-5.62, -11.07, 26.18], [-3.66, -10.97, 37.86], [-7.61, -10.97, 37.45], [-5.63, -0.83, 35.67], [-3.66, -10.98, 34.48], [-7.6, -10.98, 33.09], [-5.63, -0.83, 31.72], [-3.67, -10.97, 30.42], [-7.6, -10.96, 29.03], [-5.65, -0.74, 28.15], [-7.55, -10.85, 25.9], [-5.61, -0.74, 26.18], [-0.7, -2.52, 37.86], [-4.65, -2.52, 37.45], [-5.63, -4.21, 35.67], [-0.7, -2.52, 34.48], [-4.64, -2.52, 33.09], [-5.63, -4.21, 31.72], [-0.71, -2.51, 30.44], [-4.64, -2.5, 28.94], [-5.68, -4.18, 28.19], [-4.61, -2.46, 26.27], [-5.63, -4.18, 26.23], [-3.66, -0.83, 37.86], [-1.69, -0.83, 37.45], [-2.67, -2.52, 35.67], [-3.66, -0.83, 34.48], [-1.69, -0.83, 33.09], [-2.67, -2.52, 31.72], [-3.67, -0.84, 30.42], [-1.68, -0.85, 29.02], [-2.62, -2.57, 28.15], [-1.64, -0.96, 25.92], [-2.66, -2.61, 26.19], [-6.62, -5.9, 37.86], [-4.65, -5.9, 37.45], [-5.63, -7.6, 35.67], [-6.62, -5.9, 34.48], [-4.64, -5.9, 33.09], [-5.63, -7.6, 31.72], [-6.63, -5.9, 30.45], [-4.64, -5.9, 28.92], [-5.69, -7.62, 28.19], [-4.62, -5.9, 26.35], [-5.63, -7.63, 26.23], [-3.66, -4.21, 37.86], [-1.69, -4.21, 37.45], [-2.67, -5.9, 35.67], [-3.66, -4.21, 34.48], [-1.69, -4.21, 33.09], [-2.67, -5.9, 31.72], [-3.66, -4.21, 30.42], [-1.69, -4.22, 29.05], [-2.6, -5.91, 28.15], [-1.64, -4.28, 25.85], [-2.66, -5.91, 26.2], [-3.66, -7.59, 37.86], [-7.61, -7.59, 37.45], [-2.67, -9.29, 35.67], [-3.66, -7.6, 34.48], [-7.6, -7.6, 33.09], [-2.67, -9.29, 31.72], [-3.66, -7.6, 30.42], [-7.61, -7.59, 29.05], [-2.61, -9.25, 28.15], [-7.56, -7.54, 25.85], [-2.66, -9.21, 26.19]], "relaxed_positions_A": [[-5.92, -8.88, 6.95], [-4.44, -7.4, 6.94], [-4.44, -7.4, 9.04], [-5.92, -8.88, 9.06], [-2.96, -5.92, 11.14], [-4.44, -7.4, 11.15], [-4.44, -7.4, 13.24], [-5.92, -5.92, 13.24], [-5.92, -8.88, 15.33], [-4.44, -7.4, 15.33], [-4.44, -7.4, 17.42], [-2.96, -8.88, 17.42], [-5.92, -8.88, 19.52], [-4.44, -7.4, 19.53], [-4.42, -7.39, 21.61], [-5.95, -8.87, 21.63], [-5.86, -8.83, 23.73], [-4.42, -7.38, 23.61], [-5.92, -5.92, 6.95], [-4.44, -4.44, 6.94], [-4.44, -4.44, 9.04], [-5.92, -5.92, 9.06], [-2.96, -2.96, 11.14], [-4.44, -4.44, 11.15], [-4.44, -4.44, 13.24], [-5.92, -2.96, 13.24], [-5.92, -5.92, 15.33], [-4.44, -4.44, 15.33], [-4.44, -4.44, 17.42], [-2.96, -5.92, 17.42], [-5.92, -5.92, 19.52], [-4.44, -4.44, 19.53], [-4.42, -4.44, 21.61], [-5.95, -5.92, 21.63], [-5.86, -5.92, 23.71], [-4.42, -4.45, 23.61], [-5.92, -2.96, 6.95], [-4.44, -1.48, 6.94], [-4.44, -1.48, 9.04], [-5.92, -2.96, 9.06], [-2.96, -0.0, 11.14], [-4.44, -1.48, 11.15], [-4.44, -1.48, 13.24], [-5.92, 0.0, 13.24], [-5.92, -2.96, 15.33], [-4.44, -1.48, 15.33], [-4.44, -1.48, 17.42], [-2.96, -2.96, 17.42], [-5.92, -2.96, 19.52], [-4.44, -1.49, 19.52], [-4.43, -1.49, 21.62], [-5.95, -2.96, 21.63], [-5.86, -3.0, 23.73], [-4.44, -1.52, 23.64], [-2.96, -8.88, 6.95], [-7.4, -7.4, 6.94], [-7.4, -7.4, 9.04], [-2.96, -8.88, 9.06], [-5.92, -5.92, 11.14], [-7.4, -7.4, 11.15], [-7.4, -7.4, 13.24], [-2.96, -5.92, 13.24], [-2.96, -8.88, 15.33], [-7.4, -7.4, 15.33], [-7.4, -7.4, 17.42], [-5.92, -8.88, 17.42], [-2.95, -8.88, 19.52], [-7.4, -7.4, 19.51], [-7.41, -7.4, 21.62], [-2.93, -8.88, 21.62], [-3.0, -8.92, 23.8], [-7.41, -7.43, 23.89], [-2.96, -5.92, 6.95], [-1.48, -4.44, 6.94], [-1.48, -4.44, 9.04], [-2.96, -5.92, 9.06], [-5.92, -2.96, 11.14], [-1.48, -4.44, 11.15], [-1.48, -4.44, 13.24], [-2.96, -2.96, 13.24], [-2.96, -5.92, 15.33], [-1.48, -4.44, 15.33], [-1.48, -4.44, 17.42], [-5.92, -5.92, 17.42], [-2.95, -5.92, 19.52], [-1.48, -4.44, 19.51], [-1.49, -4.43, 21.62], [-2.92, -5.92, 21.62], [-3.01, -5.92, 23.82], [-1.49, -4.4, 23.89], [-2.96, -2.96, 6.95], [-1.48, -1.48, 6.94], [-1.48, -1.48, 9.04], [-2.96, -2.96, 9.06], [-0.0, -0.0, 11.14], [-1.48, -1.48, 11.15], [-1.48, -1.48, 13.24], [-2.96, 0.0, 13.24], [-2.96, -2.96, 15.33], [-1.48, -1.48, 15.33], [-1.48, -1.48, 17.42], [-5.92, -2.96, 17.42], [-2.95, -2.96, 19.52], [-1.48, -1.47, 19.52], [-1.49, -1.47, 21.62], [-2.93, -2.95, 21.62], [-3.0, -2.91, 23.8], [-1.5, -1.4, 23.86], [-2.96, -0.0, 6.95], [-4.44, -10.36, 6.94], [-4.44, -10.36, 9.04], [-2.96, -0.0, 9.06], [-2.96, -8.88, 11.14], [-4.44, -10.36, 11.15], [-4.44, -10.36, 13.24], [-5.92, -8.88, 13.24], [-2.96, 0.0, 15.33], [-4.44, -10.36, 15.33], [-4.44, -10.36, 17.42], [0.0, 0.0, 17.42], [-5.92, -11.83, 19.52], [-4.44, -10.35, 19.52], [-4.43, -10.34, 21.61], [-5.92, -11.83, 21.62], [-5.91, -11.77, 23.72], [-4.44, -10.32, 23.63], [-0.0, -0.0, 6.95], [-7.4, -10.36, 6.94], [-7.4, -10.36, 9.04], [-0.0, -0.0, 9.06], [-5.92, -8.88, 11.14], [-7.4, -10.36, 11.15], [-7.4, -10.36, 13.24], [-2.96, -8.88, 13.24], [0.0, 0.0, 15.33], [-7.4, -10.36, 15.33], [-7.4, -10.36, 17.42], [-2.96, 0.0, 17.42], [-5.92, -0.0, 19.52], [-7.4, -10.36, 19.52], [-7.41, -10.36, 21.62], [-5.92, -0.01, 21.62], [-5.91, -0.06, 23.72], [-7.42, -10.43, 23.86], [-6.63, -9.28, 37.95], [-4.66, -9.29, 37.54], [-5.64, -10.98, 35.76], [-6.63, -9.29, 34.57], [-4.66, -9.29, 33.18], [-5.64, -10.98, 31.81], [-6.64, -9.3, 30.52], [-4.65, -9.31, 29.05], [-5.66, -11.07, 28.21], [-4.61, -9.37, 26.28], [-5.61, -11.09, 26.25], [-3.67, -10.98, 37.95], [-7.62, -10.98, 37.54], [-5.64, -0.83, 35.76], [-3.67, -10.98, 34.57], [-7.61, -10.98, 33.18], [-5.64, -0.83, 31.81], [-3.68, -10.97, 30.51], [-7.61, -10.96, 29.12], [-5.66, -0.74, 28.21], [-7.54, -10.84, 25.89], [-5.61, -0.73, 26.25], [-0.71, -2.52, 37.95], [-4.66, -2.52, 37.54], [-5.64, -4.21, 35.76], [-0.71, -2.52, 34.57], [-4.66, -2.52, 33.18], [-5.64, -4.21, 31.81], [-0.72, -2.51, 30.52], [-4.65, -2.5, 29.05], [-5.69, -4.18, 28.26], [-4.61, -2.45, 26.27], [-5.63, -4.18, 26.31], [-3.67, -0.83, 37.95], [-1.7, -0.83, 37.54], [-2.68, -2.52, 35.76], [-3.67, -0.83, 34.57], [-1.7, -0.83, 33.18], [-2.68, -2.52, 31.81], [-3.68, -0.84, 30.51], [-1.69, -0.85, 29.11], [-2.63, -2.56, 28.21], [-1.62, -0.98, 25.9], [-2.67, -2.61, 26.26], [-6.63, -5.9, 37.95], [-4.66, -5.9, 37.54], [-5.64, -7.6, 35.76], [-6.63, -5.91, 34.57], [-4.66, -5.91, 33.18], [-5.64, -7.6, 31.81], [-6.64, -5.9, 30.53], [-4.65, -5.91, 29.03], [-5.69, -7.63, 28.26], [-4.62, -5.91, 26.37], [-5.63, -7.64, 26.31], [-3.67, -4.21, 37.95], [-1.7, -4.21, 37.54], [-2.68, -5.91, 35.76], [-3.67, -4.22, 34.57], [-1.7, -4.21, 33.18], [-2.68, -5.91, 31.81], [-3.67, -4.21, 30.5], [-1.69, -4.22, 29.13], [-2.61, -5.91, 28.22], [-1.63, -4.28, 25.87], [-2.67, -5.91, 26.26], [-3.67, -7.59, 37.95], [-7.62, -7.59, 37.54], [-2.68, -9.29, 35.76], [-3.67, -7.6, 34.57], [-7.61, -7.6, 33.18], [-2.68, -9.29, 31.81], [-3.67, -7.6, 30.5], [-7.61, -7.59, 29.14], [-2.62, -9.26, 28.21], [-7.55, -7.55, 25.87], [-2.67, -9.21, 26.26]], "largest_force_eV_per_A": 0.016}, "notes_on_the_results": {"warnings": ["Zr₃Al₃C₅ has few states at its Fermi level, which its faces, strain or doping can therefore move, and it's calculated without spin–orbit coupling."]}, "run_times": ["structure search with the learned potential PET-MAD and D3 (221 atoms): 444 s on 16 vCPUs (AMD EPYC).", "r²SCAN+rVV10 potentials and edges of a bulk crystal in our DFT code (2 atoms): 6 s on 16 vCPUs (Intel Xeon).", "HSE06 band edges of a bulk crystal in our DFT code (2 atoms): 4 s on 16 vCPUs (AMD EPYC).", "r²SCAN+rVV10 relaxation of a slab in our DFT code, 4 runs (77 to 221 atoms): 86 to 1,473 s each on 16 vCPUs (AMD EPYC, Intel Xeon).", "r²SCAN+rVV10 single point of a slab in our DFT code (221 atoms): 611 s on 60 vCPUs (Intel Xeon).", "r²SCAN+rVV10 single point of a slab in our DFT code, 3 runs (77 to 144 atoms): 129 to 472 s each on 16 vCPUs (Intel Xeon).", "r²SCAN+rVV10 relaxation of a slab in our DFT code (221 atoms): 10,800 s on 16 vCPUs (Intel Xeon).", "r²SCAN+rVV10 single point of a slab in our DFT code (221 atoms): 3,678 s on 60 vCPUs (AMD EPYC)."]}